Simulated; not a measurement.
{"subject": "Diffusion of Cu in place of Ti, with one Ti vacancy, along the Σ17 (410)[001] symmetric tilt boundary of TiN (rock salt)", "series": ["Vacancies, alone or with a guest, diffusing along the Σ17 (410)[001] symmetric tilt boundary of TiN (rock salt), in which the moving element changes", "Diffusion of Cu in place of Ti, with one Ti vacancy, along grain boundaries of TiN (rock salt), in which the boundary changes"], "method": "Plane-wave PAW r²SCAN, at a cutoff of 510 eV, with no spin–orbit coupling, zero-point energy, tunnelling or entropy. The periodic cell has 184 sites and one defect, 8.5 Å from its images. Its size is fixed, as are the atoms at its second boundary, 13.1 Å away. The perfect crystal's cell has 128 sites, and meshes that are about as dense. The perfect crystal's lowest form was also relaxed in r²SCAN in a cell of 432 sites. That changes its lowest energy by -0.10 eV in r²SCAN, and the segregation energies count from there. PBEsol and RPBE take r²SCAN's change. The perfect crystal's barriers are still the smaller cell's. A learned potential proposed the defect's forms and the hops between them, some of several atoms at once, within about 4.5 Å of the boundary. An optimiser of ours then relaxed on r²SCAN's forces the forms that might be lowest, and the forms and saddles of the lowest routes, aiming at 0.03 eV/Å, on 5 k-points and with a Gaussian smearing of 0.25 eV. Those runs had no spin. It passed by those of the host's hops that the potential, corrected by the case's DFT results, put about 0.3 eV or more under their route's top. Hops in which atoms pass from site to site in a ring round the cell were left out. Each relaxed hop was traced from end to end, in steps that move no atom by more than about 1 Å, so a short one may have no points but its ends and its top. No frequencies were calculated. Each energy is a single point on 29 k-points, with a search for lower electronic states, extrapolated from a smearing of 0.15 eV. There the program solves a few k-points and interpolates to the rest, and the search's trials take a coarser mesh. The other methods are such single points on r²SCAN's deciding structures, on 29 k-points, scaled to their own volume of TiN: PBEsol (480 eV, lengths × 0.9931) and RPBE (480 eV, lengths × 1.01). Lengths, charges and moments are r²SCAN's. A route is a chain of hops that carries Cu on without end, at least partly along the named direction, and its migration barrier is its highest point over that defect's lowest form. A guest and its vacancy or extra atom travel together, within about half the cell's width, so routes on which they part are left out. Of the host's atoms only Ti was sent from site to site, so forms and routes with antisites weren't sought, though any that turned up count. They could raise or lower the barrier. Each migration barrier counts from the lowest state in its own cell, so where the boundary binds the mover it can have a higher one than the crystal and still carry more.", "known_errors": "In random cases without a gap, a second search, twice as hard and on another potential, changed the easiest direction's value by 0.03 eV on average (2% of the mean value), and by over 0.1 eV in 4 of 32, and the other direction's by 0.02 eV on average (1% of the mean value), and by over 0.1 eV in 3 of 32. In tests, mostly of metals' grain boundaries, a new search in a cell of about twice the area changed the easiest direction's value by 0.15 eV on average (8% of the mean value), and by over 0.1 eV in 7 of 12, and the other direction's by 0.13 eV on average (6% of the mean value), and by over 0.1 eV in 3 of 11. One ordered boundary or interface at 0 K isn't a real one, which is more disordered and has many routes. ", "lab_check": "Too few measurements could be compared to pass or fail our migration barriers in conducting compounds. The mean error of r²SCAN was 1.56 eV for 3 loosely measured activation energies of guests in films of TiN (205% of their size, with all of ours too high). Such measurements disagree widely, and a film may have open gaps between its grains.", "clean_boundary": {"method": "r²SCAN", "crystal": "rock salt", "sigma": 17, "disorientation_deg": 28.07, "energy_J_m2": 2.145, "excess_volume_A": 1.28, "work_of_separation_J_m2": 1.64, "roomiest_hole_radius_A": 2.78, "roomiest_hole_radius_in_the_bulk_A": 1.83, "repeat_in_coincidence_cells": 1, "found_by": "A search of 663 trials on interatomic potentials, ranked by the learned PET-MAD, varied the grains' slide, the boundary's number of atoms and its repeat, at the crystal's composition. r²SCAN relaxed the lowest candidates, and this is the lowest of those that ended soundly, or the simplest that ties with it."}, "in_the_perfect_crystal": [{"defect": "Cu in place of Ti, with one Ti vacancy", "searched": {"PET-MAD": {"starts": 20, "forms": 4, "paths": 11}, "r²SCAN": {"forms": 4, "paths": 2}}, "forms": [{"form": "A", "Cu": {"neighbours_A": {"N": [2.11, 2.13, 2.17, 2.18, 2.25, 2.27]}, "next_atom_beyond_those_A": 2.9, "Voronoi_volume_A3": 10.3, "from_the_nearest_Ti_site_A": 0.1, "Bader_charge_e": 0.77}, "emptiest_Ti_site_before_it_was_emptied": {"neighbours_A": {"N": [2.12, 2.12, 2.12, 2.12, 2.12, 2.12]}, "next_atom_beyond_those_A": 2.99, "Voronoi_volume_A3": 9.5}, "nearest_atom_to_that_site_now_A": 2.18, "Cu_to_that_A": 5.88, "over_the_lowest_form_eV": {"r²SCAN": 0.0}}, {"form": "B", "Cu": {"neighbours_A": {"N": [2.11, 2.14, 2.18, 2.19, 2.23, 2.26]}, "next_atom_beyond_those_A": 2.91, "Voronoi_volume_A3": 10.3, "from_the_nearest_Ti_site_A": 0.09, "Bader_charge_e": 0.77}, "emptiest_Ti_site_before_it_was_emptied": {"neighbours_A": {"N": [2.12, 2.12, 2.12, 2.12, 2.12, 2.12]}, "next_atom_beyond_those_A": 2.99, "Voronoi_volume_A3": 9.5}, "nearest_atom_to_that_site_now_A": 2.18, "Cu_to_that_A": 5.11, "over_the_lowest_form_eV": {"r²SCAN": 0.0}}, {"form": "C", "Cu": {"neighbours_A": {"N": [1.91, 1.91, 2.23, 2.23]}, "next_atom_beyond_those_A": 2.64, "Voronoi_volume_A3": 10.6, "from_the_nearest_Ti_site_A": 0.59, "Bader_charge_e": 0.75}, "emptiest_Ti_site_before_it_was_emptied": {"neighbours_A": {"N": [2.12, 2.12, 2.12, 2.12, 2.12, 2.12]}, "next_atom_beyond_those_A": 2.99, "Voronoi_volume_A3": 9.5}, "nearest_atom_to_that_site_now_A": 2.17, "Cu_to_that_A": 2.4, "over_the_lowest_form_eV": {"r²SCAN": 0.03}}], "main_hops": [{"hop": 1, "between_forms": ["C", "C"], "atoms_that_move_A": [["Cu", 1.81]], "Cu_at_the_top": {"neighbours_A": {"N": [1.77, 1.77]}, "next_atom_beyond_those_A": 2.58, "Voronoi_volume_A3": 11.4, "Bader_charge_e": 0.62}, "top_over_its_two_ends_eV": {"r²SCAN": [0.23, 0.23]}, "top_over_the_lowest_form_eV": {"r²SCAN": 0.25}}, {"hop": 2, "between_forms": ["C", "C"], "atoms_that_move_A": [["Ti", 2.86]], "Ti_at_the_top": {"neighbours_A": {"N": [1.84, 1.9, 1.97, 2.19]}, "next_atom_beyond_those_A": 2.47, "Voronoi_volume_A3": 10.7, "Bader_charge_e": 1.91}, "top_over_its_two_ends_eV": {"r²SCAN": [2.88, 2.88]}, "top_over_the_lowest_form_eV": {"r²SCAN": 2.91}}], "lowest_route_in_any_direction": {"hops_in_a_repeat": 4, "repeat_A": 3.0, "highest_hop": 2, "migration_barrier_eV": {"r²SCAN": 2.91, "PBEsol": 3.0, "RPBE": 2.62}}}], "at_the_boundary": [{"defect": "Cu in place of Ti, with one Ti vacancy", "searched": {"PET-MAD": {"starts": 165, "forms": 231, "paths": 817}, "r²SCAN": {"forms": 33, "paths": 22, "further_tops_looked_at": 15}}, "forms": [{"form": "A", "Cu": {"height_A": 0.52, "neighbours_A": {"N": [1.88, 1.91]}, "next_atom_beyond_those_A": 2.48, "Voronoi_volume_A3": 14.3, "from_the_nearest_Ti_site_A": 1.28, "Bader_charge_e": 0.57}, "emptiest_Ti_site_before_it_was_emptied": {"height_A": 3.49, "neighbours_A": {"N": [2.11, 2.12, 2.12, 2.13, 2.14, 2.26]}, "next_atom_beyond_those_A": 2.83, "Voronoi_volume_A3": 9.8}, "nearest_atom_to_that_site_now_A": 2.14, "Cu_to_that_A": 4.26, "over_the_lowest_form_eV": {"r²SCAN": 0.0}}, {"form": "B", "Cu": {"height_A": 2.48, "neighbours_A": {"N": [1.94, 2.12, 2.18, 2.21]}, "next_atom_beyond_those_A": 2.51, "Voronoi_volume_A3": 14.1, "from_the_nearest_Ti_site_A": 0.24, "Bader_charge_e": 0.72}, "emptiest_Ti_site_before_it_was_emptied": {"height_A": 3.99, "neighbours_A": {"N": [2.11, 2.12, 2.12, 2.12, 2.12, 2.21]}, "next_atom_beyond_those_A": 2.87, "Voronoi_volume_A3": 9.6}, "nearest_atom_to_that_site_now_A": 2.12, "Cu_to_that_A": 2.71, "over_the_lowest_form_eV": {"r²SCAN": 0.69}}, {"form": "C", "Cu": {"height_A": 0.54, "neighbours_A": {"N": [1.97, 2.18]}, "next_atom_beyond_those_A": 2.66, "Voronoi_volume_A3": 20.2, "from_the_nearest_Ti_site_A": 2.74, "Bader_charge_e": -0.17}, "emptiest_Ti_site_before_it_was_emptied": {"height_A": 3.99, "neighbours_A": {"N": [2.11, 2.12, 2.12, 2.12, 2.12, 2.21]}, "next_atom_beyond_those_A": 2.87, "Voronoi_volume_A3": 9.6}, "nearest_atom_to_that_site_now_A": 2.11, "Cu_to_that_A": 5.11, "over_the_lowest_form_eV": {"r²SCAN": 0.81}}, {"form": "D", "Cu": {"height_A": 0.52, "neighbours_A": {"N": [1.97, 2.32]}, "next_atom_beyond_those_A": 2.67, "Voronoi_volume_A3": 20.7, "from_the_nearest_Ti_site_A": 2.78, "Bader_charge_e": -0.22}, "emptiest_Ti_site_before_it_was_emptied": {"height_A": 3.49, "neighbours_A": {"N": [2.11, 2.12, 2.12, 2.13, 2.14, 2.26]}, "next_atom_beyond_those_A": 2.83, "Voronoi_volume_A3": 9.8}, "nearest_atom_to_that_site_now_A": 2.12, "Cu_to_that_A": 5.17, "over_the_lowest_form_eV": {"r²SCAN": 0.96}}, {"form": "E", "Cu": {"height_A": 2.34, "neighbours_A": {"N": [1.81, 1.91, 1.95]}, "next_atom_beyond_those_A": 2.5, "Voronoi_volume_A3": 13.8, "from_the_nearest_Ti_site_A": 0.98, "Bader_charge_e": 0.74}, "emptiest_Ti_site_before_it_was_emptied": {"height_A": 2.55, "neighbours_A": {"N": [1.99, 2.02, 2.12, 2.12, 2.15]}, "next_atom_beyond_those_A": 2.87, "Voronoi_volume_A3": 12.9}, "nearest_atom_to_that_site_now_A": 2.07, "Cu_to_that_A": 2.16, "over_the_lowest_form_eV": {"r²SCAN": 1.29}}, {"form": "F", "Cu": {"height_A": 0.51, "neighbours_A": {"N": [1.98, 2.37]}, "next_atom_beyond_those_A": 2.67, "Voronoi_volume_A3": 20.7, "from_the_nearest_Ti_site_A": 2.82, "Bader_charge_e": -0.21}, "emptiest_Ti_site_before_it_was_emptied": {"height_A": 3.99, "neighbours_A": {"N": [2.11, 2.12, 2.12, 2.12, 2.12, 2.21]}, "next_atom_beyond_those_A": 2.87, "Voronoi_volume_A3": 9.6}, "nearest_atom_to_that_site_now_A": 1.86, "Cu_to_that_A": 5.07, "host_atoms_well_off_their_sites": 1, "over_the_lowest_form_eV": {"r²SCAN": 2.12}}, {"form": "G", "Cu": {"height_A": 0.69, "neighbours_A": {"N": [1.93, 2.04]}, "next_atom_beyond_those_A": 2.66, "Voronoi_volume_A3": 19.5, "from_the_nearest_Ti_site_A": 2.56, "Bader_charge_e": -0.12}, "emptiest_Ti_site_before_it_was_emptied": {"height_A": 2.88, "neighbours_A": {"N": [2.02, 2.05, 2.12, 2.12, 2.18, 2.2]}, "next_atom_beyond_those_A": 2.95, "Voronoi_volume_A3": 9.4}, "nearest_atom_to_that_site_now_A": 1.86, "Cu_to_that_A": 2.56, "host_atoms_well_off_their_sites": 1, "over_the_lowest_form_eV": {"r²SCAN": 2.33}}, {"form": "H", "Cu": {"height_A": 0.83, "neighbours_A": {"N": [1.93, 1.98]}, "next_atom_beyond_those_A": 2.7, "Voronoi_volume_A3": 20.5, "from_the_nearest_Ti_site_A": 2.41, "Bader_charge_e": -0.05}, "emptiest_Ti_site_before_it_was_emptied": {"height_A": 2.55, "neighbours_A": {"N": [1.99, 2.02, 2.12, 2.12, 2.15]}, "next_atom_beyond_those_A": 2.87, "Voronoi_volume_A3": 12.9}, "nearest_atom_to_that_site_now_A": 1.77, "Cu_to_that_A": 2.88, "host_atoms_well_off_their_sites": 1, "over_the_lowest_form_eV": {"r²SCAN": 3.06}}], "main_hops": [{"hop": 1, "between_forms": ["B", "C"], "atoms_that_move_A": [["Cu", 3.04]], "Cu_at_the_top": {"height_A": 0.46, "neighbours_A": {"N": [2.23, 2.31], "Ti": [2.55]}, "next_atom_beyond_those_A": 3.01, "Voronoi_volume_A3": 21.2, "Bader_charge_e": 0.02}, "top_over_its_two_ends_eV": {"r²SCAN": [0.72, 0.6]}, "top_over_the_lowest_form_eV": {"r²SCAN": 1.4}}, {"hop": 2, "between_forms": ["D", "one that isn't listed"], "atoms_that_move_A": [["Ti", 1.7]], "Ti_at_the_top": {"height_A": 3.14, "neighbours_A": {"N": [1.84, 1.88, 1.93]}, "next_atom_beyond_those_A": 2.67, "Voronoi_volume_A3": 11.7, "Bader_charge_e": 1.95}, "top_over_the_lowest_form_eV": {"r²SCAN": 2.74}}, {"hop": 3, "between_forms": ["one that isn't listed", "one that isn't listed"], "atoms_that_move_A": [["Ti", 1.72], ["Ti", 0.83]], "Ti_at_the_top": {"height_A": 2.94, "neighbours_A": {"N": [1.86, 1.9, 2.01]}, "next_atom_beyond_those_A": 2.61, "Voronoi_volume_A3": 11.5, "Bader_charge_e": 1.92}, "top_over_the_lowest_form_eV": {"r²SCAN": 2.78}}, {"hop": 4, "between_forms": ["one that isn't listed", "F"], "atoms_that_move_A": [["Ti", 1.7]], "Ti_at_the_top": {"height_A": 2.95, "neighbours_A": {"N": [1.86, 1.91, 2.0]}, "next_atom_beyond_those_A": 2.54, "Voronoi_volume_A3": 11.5, "Bader_charge_e": 1.92}, "top_over_the_lowest_form_eV": {"r²SCAN": 2.79}}, {"hop": 5, "between_forms": ["F", "D"], "atoms_that_move_A": [["Ti", 1.69]], "Ti_at_the_top": {"height_A": 3.14, "neighbours_A": {"N": [1.85, 1.89, 1.94]}, "next_atom_beyond_those_A": 2.62, "Voronoi_volume_A3": 11.7, "Bader_charge_e": 1.93}, "top_over_its_two_ends_eV": {"r²SCAN": [0.72, 1.88]}, "top_over_the_lowest_form_eV": {"r²SCAN": 2.84}}, {"hop": 6, "between_forms": ["H", "E"], "atoms_that_move_A": [["Cu", 1.77], ["Ti", 1.59]], "Cu_at_the_top": {"height_A": 1.17, "neighbours_A": {"N": [1.83, 1.86]}, "next_atom_beyond_those_A": 2.67, "Voronoi_volume_A3": 20.1, "Bader_charge_e": 0.2}, "top_over_its_two_ends_eV": {"r²SCAN": [0.38, 2.15]}, "top_over_the_lowest_form_eV": {"r²SCAN": 3.43}}, {"hop": 7, "between_forms": ["G", "H"], "atoms_that_move_A": [["Ti", 1.84], ["Ti", 1.79]], "Ti_at_the_top": {"height_A": 3.27, "neighbours_A": {"N": [1.84, 1.91, 1.92]}, "next_atom_beyond_those_A": 2.42, "Voronoi_volume_A3": 12.0, "Bader_charge_e": 1.93}, "top_over_its_two_ends_eV": {"r²SCAN": [1.14, 0.42]}, "top_over_the_lowest_form_eV": {"r²SCAN": 3.48}}], "lowest_route_along_[001]": {"hops_in_a_repeat": 10, "repeat_A": {"[001]": 4.23, "[1-40]": 0.0}, "highest_hop": 5, "migration_barrier_eV": {"r²SCAN": 2.84, "PBEsol": 3.06, "RPBE": 2.83}}, "lowest_route_along_[1-40]": {"hops_in_a_repeat": 25, "repeat_A": {"[001]": 2.12, "[1-40]": 8.72}, "highest_hop": 7, "migration_barrier_eV": {"r²SCAN": 3.48, "PBEsol": 3.66, "RPBE": 3.25}}}], "result": {"in the perfect crystal": {"migration_barrier_eV": {"r²SCAN": 2.91, "PBEsol": 3.0, "RPBE": 2.62}}, "along [001]": {"migration_barrier_eV": {"r²SCAN": 2.84, "PBEsol": 3.06, "RPBE": 2.83}}, "along [1-40]": {"migration_barrier_eV": {"r²SCAN": 3.48, "PBEsol": 3.66, "RPBE": 3.25}}, "segregation_energy_eV_negative_if_bound": {"r²SCAN": -1.52, "PBEsol": -1.42, "RPBE": -1.53}, "easiest_top_over_the_lowest_state_in_the_perfect_crystal_eV": {"r²SCAN": 1.32, "PBEsol": 1.65, "RPBE": 1.29}, "easiest_direction_less_the_perfect_crystal_eV": {"r²SCAN": -0.06, "PBEsol": 0.07, "RPBE": 0.21}, "agreement": "The methods disagree on the sign. In r²SCAN the migration barrier is lower along the boundary. In PBEsol and RPBE the migration barrier is higher along the boundary. They span 0.27 eV, or 129% of the largest.", "with_the_segregation_energy_counted": {"about": "That difference plus the segregation energy is the change in the activation energy of the flux that this defect carries, while it's dilute and in equilibrium with the perfect crystal. A strongly bound one soon fills its sites, and then gains less. Another defect may carry more.", "easiest_direction_less_the_perfect_crystal_eV": {"r²SCAN": -1.59, "PBEsol": -1.35, "RPBE": -1.32}, "agreement": "The methods agree on the sign. In r²SCAN, PBEsol and RPBE that flux has a lower activation energy along the boundary. They span 0.27 eV, or 17% of the largest."}, "log10_rates": {"about": "The common logarithm of (kT/h) exp(−E/kT), per second, with that migration barrier as E. The prefactor is assumed, and entropies and correlation are left out, so it may be off by a few powers of ten. It's for a defect that is already there.", "at_100_C": {"easiest direction": {"r²SCAN": -25.5, "PBEsol": -28.4, "RPBE": -25.3, "spread": 3.1}, "perfect crystal": {"r²SCAN": -26.4, "PBEsol": -27.6, "RPBE": -22.5, "spread": 5.1}}, "at_400_C": {"easiest direction": {"r²SCAN": -8.1, "PBEsol": -9.8, "RPBE": -8.0, "spread": 1.8}, "perfect crystal": {"r²SCAN": -8.6, "PBEsol": -9.3, "RPBE": -6.5, "spread": 2.8}}}}, "structures": {"of": "Cu in place of Ti, with one Ti vacancy, at the boundary, relaxed in r²SCAN", "cell_A": [[8.4644, 0.0, 0.0], [2.1161, 8.7249, 0.0], [0.0, 0.0, 26.163]], "boundary_at_z_A": 13.08, "symbols": "N N N N N N N N N N N N Ti Ti Ti Ti Ti Ti Ti Ti N N N N N N N N N N N N N N N N N N N N N N N N N N N N N N N N N N N N N N N N N N N N N N N N N N N N N N N N N N N N N N N N N N N N N N N N N N N N N N N N Ti Ti Ti Ti Ti Ti Ti Ti Ti Ti Ti Ti Ti Ti Ti Ti Ti Ti Ti Ti Ti Ti Ti Ti Ti Ti Ti Ti Ti Ti Ti Ti Ti Ti Ti Ti Ti Ti Ti Ti Ti Ti Ti Ti Ti Ti Ti Ti Ti Ti Ti Ti Ti Ti Ti Ti Ti Ti Ti Ti Ti Ti Ti Ti Ti Ti Ti Ti Ti Ti Ti Ti Ti Ti Ti Ti Ti Ti Ti Ti Ti Ti Cu", "lowest_form_A": [[1.06, 5.06, 0.97], [3.17, 2.99, 1.31], [1.06, 0.97, 1.86], [3.17, 0.97, 24.3], [1.06, 2.99, 24.85], [-1.06, 5.06, 25.19], [5.29, 5.06, 0.97], [7.41, 2.99, 1.31], [5.29, 0.97, 1.86], [7.41, 0.97, 24.3], [5.29, 2.99, 24.85], [3.17, 5.06, 25.19], [-1.06, 4.93, 0.98], [1.06, 2.97, 1.51], [3.17, 2.97, 24.66], [1.06, 4.93, 25.18], [3.17, 4.93, 0.98], [5.29, 2.97, 1.51], [7.41, 2.97, 24.66], [5.29, 4.93, 25.18], [1.06, 7.72, 2.44], [-1.06, 5.67, 2.92], [1.06, 3.58, 3.43], [3.17, 1.53, 3.97], [-1.06, 8.21, 4.5], [1.06, 6.15, 5.0], [3.17, 4.1, 5.53], [1.06, 2.06, 6.04], [3.18, -0.01, 6.54], [-1.06, 6.66, 7.04], [1.06, 4.61, 7.55], [3.17, 2.56, 8.08], [1.06, 0.51, 8.59], [1.05, 7.18, 9.11], [-1.06, 5.08, 9.56], [1.05, 3.05, 10.18], [3.18, 1.0, 10.65], [-1.06, 7.79, 11.14], [1.11, 5.71, 11.7], [3.17, 3.68, 12.12], [1.05, 3.75, 14.07], [-1.06, 5.84, 14.33], [1.06, 7.76, 14.99], [1.05, 1.03, 15.53], [3.17, 3.1, 16.01], [1.08, 5.17, 16.52], [-1.06, 7.27, 17.08], [3.17, 0.54, 17.58], [1.05, 2.6, 18.08], [-1.06, 4.63, 18.67], [1.05, 6.68, 19.13], [1.06, 0.02, 19.62], [3.17, 2.09, 20.12], [1.05, 4.12, 20.64], [-1.06, 6.17, 21.16], [1.06, 8.22, 21.66], [1.06, 1.54, 22.19], [3.17, 3.6, 22.72], [1.06, 5.68, 23.24], [-1.06, 7.73, 23.72], [5.29, 7.72, 2.44], [3.17, 5.67, 2.93], [5.29, 3.58, 3.43], [7.41, 1.52, 3.96], [3.17, 8.21, 4.5], [5.29, 6.15, 5.01], [7.4, 4.09, 5.5], [5.29, 2.06, 6.04], [7.4, -0.01, 6.54], [3.17, 6.65, 7.04], [5.29, 4.61, 7.55], [7.4, 2.55, 8.07], [5.29, 0.5, 8.59], [5.29, 7.18, 9.12], [3.17, 5.13, 9.64], [5.29, 3.07, 10.17], [7.4, 0.98, 10.62], [3.17, 7.74, 11.22], [5.23, 5.71, 11.7], [7.4, 3.54, 12.18], [5.3, 3.75, 14.07], [3.18, 5.76, 14.44], [5.28, 7.79, 15.0], [5.29, 1.04, 15.53], [7.41, 3.0, 15.95], [5.26, 5.18, 16.52], [3.17, 7.22, 17.06], [7.4, 0.54, 17.59], [5.3, 2.62, 18.09], [3.17, 4.64, 18.62], [5.29, 6.68, 19.13], [5.29, 0.02, 19.62], [7.4, 2.09, 20.11], [5.29, 4.13, 20.64], [3.17, 6.17, 21.16], [5.29, 8.22, 21.66], [5.29, 1.54, 22.19], [7.41, 3.6, 22.74], [5.29, 5.68, 23.24], [3.18, 7.73, 23.72], [3.17, 1.02, 2.04], [-1.06, 7.79, 2.55], [1.06, 5.72, 2.87], [3.17, 3.61, 3.49], [1.06, 1.54, 3.99], [1.06, 8.18, 4.53], [-1.06, 6.15, 4.97], [1.06, 4.1, 5.47], [3.17, 2.04, 6.0], [1.06, -0.01, 6.56], [1.06, 6.66, 7.1], [-1.06, 4.58, 7.52], [1.06, 2.58, 8.11], [3.18, 0.54, 8.56], [-1.06, 7.09, 9.12], [0.97, 5.12, 9.6], [3.17, 3.0, 10.23], [1.04, 0.92, 10.53], [1.06, 7.68, 11.02], [1.0, 3.85, 12.11], [3.17, 3.85, 14.07], [1.05, 5.78, 14.66], [-1.06, 7.73, 15.17], [3.17, 0.97, 15.65], [0.98, 3.07, 15.97], [0.99, 7.16, 17.09], [1.06, 0.57, 17.62], [3.17, 2.64, 18.04], [1.01, 4.66, 18.51], [-1.06, 6.65, 19.04], [3.18, 0.03, 19.61], [1.05, 2.08, 20.16], [3.17, 4.13, 20.67], [1.05, 6.15, 21.19], [-1.06, 8.2, 21.62], [3.18, 1.56, 22.17], [1.06, 3.62, 22.69], [-1.06, 5.72, 23.29], [1.06, 7.8, 23.62], [1.06, 1.03, 24.12], [7.41, 1.02, 2.04], [3.18, 7.79, 2.54], [5.29, 5.72, 2.87], [7.41, 3.61, 3.49], [5.29, 1.54, 3.99], [5.29, 8.18, 4.53], [3.18, 6.14, 4.97], [5.28, 4.09, 5.47], [7.41, 2.03, 5.98], [5.29, 0.0, 6.54], [5.29, 6.66, 7.1], [3.17, 4.61, 7.6], [5.29, 2.6, 8.11], [7.39, 0.53, 8.55], [3.17, 7.16, 9.09], [5.38, 5.11, 9.6], [7.41, 3.06, 10.26], [5.3, 0.95, 10.52], [5.28, 7.69, 11.03], [3.18, 5.76, 11.54], [5.34, 3.85, 12.11], [7.4, 3.9, 14.09], [5.29, 5.78, 14.66], [3.18, 7.72, 15.16], [7.41, 0.92, 15.65], [5.36, 3.08, 15.97], [3.17, 5.13, 16.59], [5.35, 7.18, 17.09], [5.29, 0.61, 17.63], [7.41, 2.67, 18.06], [5.34, 4.66, 18.51], [3.17, 6.68, 19.07], [7.4, 0.02, 19.61], [5.29, 2.09, 20.17], [7.41, 4.12, 20.73], [5.3, 6.15, 21.19], [3.17, 8.2, 21.62], [7.41, 1.55, 22.17], [5.29, 3.61, 22.69], [3.18, 5.73, 23.29], [5.29, 7.8, 23.62], [5.29, 1.03, 24.12], [-1.07, 6.56, 12.56]], "top_of_the_easiest_route_A": [[1.06, 5.06, 0.97], [3.17, 2.99, 1.31], [1.06, 0.97, 1.86], [3.17, 0.97, 24.3], [1.06, 2.99, 24.85], [-1.06, 5.06, 25.19], [5.29, 5.06, 0.97], [7.41, 2.99, 1.31], [5.29, 0.97, 1.86], [7.41, 0.97, 24.3], [5.29, 2.99, 24.85], [3.17, 5.06, 25.19], [-1.06, 4.93, 0.98], [1.06, 2.97, 1.51], [3.17, 2.97, 24.66], [1.06, 4.93, 25.18], [3.17, 4.93, 0.98], [5.29, 2.97, 1.51], [7.41, 2.97, 24.66], [5.29, 4.93, 25.18], [1.05, 7.74, 2.48], [-1.06, 5.68, 2.92], [1.05, 3.6, 3.46], [3.16, 1.54, 3.99], [-1.07, 8.22, 4.53], [1.04, 6.17, 5.03], [3.16, 4.13, 5.55], [1.04, 2.08, 6.08], [3.16, 0.03, 6.58], [-1.09, 6.67, 7.06], [1.03, 4.65, 7.6], [3.16, 2.61, 8.1], [1.04, 0.54, 8.64], [1.05, 7.2, 9.16], [-1.03, 5.11, 9.72], [1.07, 3.1, 10.17], [3.17, 1.11, 10.62], [-0.96, 7.75, 11.38], [1.13, 5.74, 11.87], [3.24, 3.74, 12.07], [1.09, 3.64, 14.06], [-1.01, 5.71, 14.31], [1.1, 7.74, 14.91], [1.08, 1.0, 15.51], [3.21, 3.04, 16.0], [1.1, 5.13, 16.48], [-1.03, 7.19, 16.98], [3.2, 0.5, 17.53], [1.08, 2.55, 18.07], [-1.04, 4.62, 18.56], [1.08, 6.66, 19.09], [1.08, -0.01, 19.6], [3.19, 2.06, 20.1], [1.07, 4.11, 20.61], [-1.04, 6.16, 21.13], [1.07, 8.21, 21.65], [1.07, 1.53, 22.18], [3.18, 3.59, 22.72], [1.06, 5.67, 23.22], [-1.05, 7.73, 23.71], [5.28, 7.74, 2.46], [3.16, 5.68, 2.94], [5.28, 3.59, 3.43], [7.4, 1.54, 4.0], [3.16, 8.23, 4.53], [5.28, 6.17, 5.0], [7.39, 4.12, 5.55], [5.28, 2.08, 6.08], [7.38, 0.02, 6.58], [3.15, 6.69, 7.07], [5.28, 4.63, 7.51], [7.39, 2.59, 8.12], [5.26, 0.51, 8.65], [5.15, 7.3, 8.95], [3.14, 5.21, 9.69], [5.31, 2.97, 10.21], [7.4, 1.0, 10.68], [3.09, 7.75, 11.16], [5.37, 5.75, 12.07], [7.45, 3.72, 12.12], [5.35, 3.64, 14.03], [3.21, 5.71, 14.36], [5.32, 7.72, 14.93], [5.33, 0.99, 15.49], [7.44, 3.04, 16.0], [5.32, 5.14, 16.46], [3.2, 7.19, 17.0], [7.43, 0.5, 17.55], [5.32, 2.56, 18.06], [3.2, 4.61, 18.58], [5.31, 6.66, 19.08], [5.31, -0.01, 19.59], [7.42, 2.06, 20.1], [5.31, 4.1, 20.61], [3.19, 6.16, 21.13], [5.3, 8.21, 21.65], [5.3, 1.53, 22.18], [7.42, 3.59, 22.72], [5.3, 5.68, 23.22], [3.18, 7.72, 23.71], [3.17, 1.03, 2.06], [-1.06, 7.8, 2.57], [1.05, 5.72, 2.88], [3.16, 3.61, 3.49], [1.05, 1.55, 4.02], [1.04, 8.21, 4.58], [-1.07, 6.15, 4.98], [1.05, 4.13, 5.53], [3.16, 2.09, 6.03], [1.05, 0.02, 6.6], [0.98, 6.69, 7.16], [-1.12, 4.69, 7.64], [1.03, 2.63, 8.17], [3.18, 0.57, 8.65], [0.99, 5.18, 9.62], [3.27, 3.15, 10.17], [1.08, 0.89, 10.61], [1.05, 7.69, 11.06], [1.11, 3.76, 12.1], [3.23, 3.66, 14.03], [1.16, 5.73, 14.5], [-1.03, 7.72, 15.04], [3.2, 0.96, 15.42], [1.09, 3.01, 15.95], [-1.05, 5.13, 16.48], [1.08, 7.16, 17.03], [1.12, 0.52, 17.58], [3.2, 2.56, 18.02], [1.09, 4.62, 18.52], [-1.03, 6.66, 19.04], [3.19, -0.01, 19.62], [1.07, 2.05, 20.14], [3.19, 4.1, 20.67], [1.07, 6.14, 21.16], [-1.04, 8.19, 21.6], [3.19, 1.55, 22.16], [1.07, 3.61, 22.66], [-1.05, 5.71, 23.28], [1.06, 7.79, 23.6], [1.06, 1.02, 24.11], [7.41, 1.03, 2.06], [3.16, 7.8, 2.57], [5.28, 5.73, 2.89], [7.4, 3.61, 3.5], [5.28, 1.55, 4.03], [5.28, 8.21, 4.56], [3.14, 6.16, 5.01], [5.27, 4.11, 5.46], [7.39, 2.08, 6.05], [5.26, -0.02, 6.62], [5.3, 6.64, 7.07], [3.2, 4.68, 7.67], [5.28, 2.68, 8.15], [7.35, 0.51, 8.6], [3.22, 7.17, 9.14], [6.63, 6.8, 9.94], [7.36, 2.99, 10.22], [5.26, 0.87, 10.6], [7.51, 5.8, 12.19], [3.25, 5.81, 11.6], [5.35, 3.84, 12.07], [7.45, 3.72, 14.08], [5.29, 5.78, 14.34], [3.21, 7.71, 15.08], [7.44, 0.91, 15.61], [5.33, 3.0, 15.94], [3.23, 5.12, 16.51], [5.33, 7.18, 17.03], [5.28, 0.52, 17.57], [7.43, 2.58, 18.03], [5.31, 4.61, 18.55], [3.2, 6.67, 19.04], [7.43, -0.01, 19.59], [5.31, 2.04, 20.14], [7.42, 4.1, 20.67], [5.31, 6.14, 21.16], [3.19, 8.19, 21.61], [7.42, 1.55, 22.16], [5.3, 3.61, 22.66], [3.18, 5.71, 23.28], [5.3, 7.79, 23.6], [5.3, 1.02, 24.11], [-3.23, 10.15, 12.57]]}, "run_times": ["search for forms and paths on the learned potential PET-MAD (183 atoms): 8,162 s on 16 vCPUs (AMD EPYC).", "r²SCAN relaxations of forms, paths and saddles in the DFT code, 17 runs (183 atoms): 23 to 160 s each on one H100.", "force constants on the learned potential PET-MAD, from which DFT's optimiser starts, 15 runs (183 atoms): 47 to 349 s each on 8 vCPUs (AMD EPYC, Intel Xeon).", "search for forms and paths on the learned potential PET-MAD, 11 runs (127 to 183 atoms): 2 to 453 s each on 8 vCPUs (AMD EPYC, Intel Xeon).", "r²SCAN single point, with a search for lower electronic states, in the DFT code, 19 runs (127 to 432 atoms): 41 to 154 s each on one H100.", "PBEsol stresses of the perfect crystal, for its lattice, in the DFT code (2 atoms): 5 s on 16 vCPUs (AMD EPYC).", "PBEsol single point, with a search for lower electronic states, in the DFT code, 6 runs (183 to 184 atoms): 27 to 36 s each on one H100.", "RPBE stresses of the perfect crystal, for its lattice, in the DFT code (2 atoms): 5 s on 16 vCPUs (AMD EPYC).", "RPBE single point, with a search for lower electronic states, in the DFT code, 7 runs (127 to 184 atoms): 26 to 34 s each on one H100.", "r²SCAN relaxations of forms, paths and saddles in the DFT code, 4 runs (127 atoms): 326 to 825 s each on 8 vCPUs (AMD EPYC).", "r²SCAN single point, with a search for lower electronic states, in the DFT code, 5 runs (127 atoms): 30 to 36 s each on one H200.", "PBEsol single point, with a search for lower electronic states, in the DFT code, 3 runs (127 atoms): 23 to 25 s each on one H200.", "RPBE single point, with a search for lower electronic states, in the DFT code, 2 runs (127 atoms): 23 to 25 s each on one H200.", "r²SCAN single point, with a search for lower electronic states, in the DFT code (128 atoms): 316 s on 16 vCPUs (AMD EPYC).", "PBEsol single point, with a search for lower electronic states, in the DFT code (128 atoms): 151 s on 16 vCPUs (AMD EPYC).", "RPBE single point, with a search for lower electronic states, in the DFT code (128 atoms): 141 s on 16 vCPUs (AMD EPYC).", "r²SCAN relaxation (127 atoms): 120 s on 8 vCPUs (AMD EPYC).", "r²SCAN relaxation (431 atoms): 25 s on one H100."]}